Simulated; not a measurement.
{"property": "ideal shear strength", "host": "ZrN", "host_structure": "rock-salt", "load": "shear on (1 1 0) along [0 0 1]", "series": ["Ideal strengths of rock-salt ZrN", "The ideal strength of rock-salt crystals in shear on (1 1 0) along [0 0 1]"], "definition": "The crystal's (1 1 0) planes, whose normal is z, are sheared evenly towards [0 0 1], which is x, with its atoms and the other five stresses relaxed. The ideal strength is the first peak of the true stress against the engineering strain, along a path that keeps the cell's periodicity and the symmetry that the load leaves. It is an upper bound for a crystal with no defects, and real ones usually fail far below it.", "method": "r²SCAN, PBEsol and RPBE each relaxed the crystal and followed its own path, in VASP 6.6.1 (a patched build), in a cell of 2 atoms with 5,832 k-points and Methfessel–Paxton smearing of 0.2 eV. All values are from plane waves to 600 eV and the PAW datasets Zr_sv_GW and N_GW_new. Stresses were corrected for the basis's Pulay stress. An optimiser of ours relaxed whatever the load's symmetry leaves free, until what was left should change the stress by about 1% or 0.02 GPa, though a point, even the peak, can be some 6% high where the crystal is about to give way. The highest point was then nudged, within that symmetry, and relaxed again more tightly. A fall of under 2% or 0.12 GPa isn't counted as a peak. The peak is the highest calculated point, so its strain can be off by half a step, and its stress can be about 2% low. The runs had no spin, and at the highest stress a start from parallel moments found no lower state. r²SCAN's path was tested near its highest stress, and further back if it was unstable there. The test took the phonons by finite displacements (Phonopy), at the 16 wavevectors of a supercell of 32 atoms with 192 k-points, and long waves in every direction from the elastic constants under that stress. It misses instabilities at other wavevectors, and any that has healed by that strain. Wavevectors are in the conventional cell's reciprocal vectors. There is no spin–orbit coupling, zero-point motion or temperature.", "known_errors": "On the cases calculated so far, the main method missed its check against published measurements, most of them taken from abstracts or at second hand: a crystal's lowest limit in shear differed from the stress at an indenter's first pop-in by 38% (1.9 GPa) at the median of 22 crystals, and was the higher in 12, and the order was right in 83% of the pairs whose measurements differ by over 30%. In a sample of cases, a finer k-mesh with less smearing moved most peaks by under 1%, but several metals' by up to 7%. Where a curve pauses, the mesh can also decide whether that pause counts as the first peak, and so change the value severalfold. Single points in a second code, our DFT code, on the same structures gave most peak stresses within 2%, and all over 1 GPa within 6%. A metal's first slope is less certain than its peak. ", "peak_stress_GPa": {"r2SCAN": 51.7, "PBEsol": 50.2, "RPBE": 47.4}, "agreement": "The methods span 4.3 GPa, or 9% of their mean size.", "strain_at_the_peak_percent": {"r2SCAN": 42.0, "PBEsol": 40.9, "RPBE": 40.2}, "how_the_path_ends": {"r2SCAN, PBEsol and RPBE": "The stress passes through a smooth peak."}, "earlier_instability": "In r²SCAN the path becomes unstable at about 34.5% strain and 47.6 GPa, which is 92% of its highest stress, by a soft phonon at q = (0.5, -0.5, 0). Beyond that the crystal would leave this path. It may fail there, or turn into a less symmetric form that carries more, which wasn't followed.", "peak_stress_over_modulus_under_this_load_r2SCAN": 0.409, "unstrained_crystal": {"space_group": "Fm-3m (225)", "conventional_cell_to_which_the_indices_refer": {"r2SCAN": {"a_ang": 4.586}, "PBEsol": {"a_ang": 4.553}, "RPBE": {"a_ang": 4.619}}, "modulus_under_this_load_from_the_elastic_constants_r2SCAN_GPa": 126, "the_same_from_a_parabola_through_the_path's_first_three_points_r2SCAN_GPa": 126, "structure_r2SCAN": {"cell_ang": [[2.293, -1.621, 1.621], [2.293, 1.621, 1.621], [0.0, 0.0, 3.243]], "atoms_ang": ["Zr 0.000 0.000 0.000", "N 2.293 0.000 3.243"]}}, "path_r2SCAN": {"columns": ["strain_percent", "stress_GPa", "energy_meV_per_atom", "volume_change_percent", "strain_along_z_percent", "the_Zr–N_bond_that_stretches_most_ang"], "rows": ["0.0 | 0.0 | 0.0 | 0.0 | 0.0 | 2.293", "1.4 | 1.77 | 0.9 | 0.0 | 0.0 | 2.293", "3.5 | 4.45 | 5.9 | 0.0 | 0.0 | 2.294", "7.0 | 9.07 | 23.6 | 0.0 | -0.1 | 2.296", "10.5 | 14.1 | 54.1 | 0.0 | -0.1 | 2.299", "14.0 | 19.3 | 98.0 | 0.0 | -0.1 | 2.304", "17.5 | 24.4 | 155.3 | 0.0 | -0.3 | 2.309", "21.0 | 29.7 | 227.0 | 0.0 | -0.5 | 2.318", "24.5 | 35.1 | 313.5 | 0.1 | -0.7 | 2.328", "28.0 | 40.0 | 414.8 | 0.1 | -0.9 | 2.342", "31.5 | 44.5 | 530.1 | 0.3 | -1.2 | 2.359", "35.0 | 48.1 | 659.9 | 0.5 | -1.5 | 2.38", "38.5 | 50.6 | 801.4 | 1.0 | -2.0 | 2.407", "42.0 | 51.7 | 952.4 | 1.6 | -2.7 | 2.44", "43.8 | 51.6 | 1030.7 | 2.1 | -3.1 | 2.459"]}, "tests_of_stability_r2SCAN": {"columns": ["strain_percent", "lowest_phonon", "stiffness_of_the_softest_long_wave_GPa"], "rows": ["24.5 | 2.88 THz at q = (0.5, -0.5, 0) | 69.6", "35.0 | 0.62i THz at q = (0.5, -0.5, 0) | -2.5", "38.5 | 2.22i THz at q = (0.5, 0, 0.5) | -18.3"]}, "path_PBEsol_strain_percent_and_stress_GPa": "0.0 0.0; 1.4 1.73; 3.5 4.34; 7.0 8.82; 10.5 13.7; 14.0 18.8; 17.5 23.9; 21.0 29.2; 24.5 34.3; 28.0 39.2; 31.5 43.5; 35.0 46.9; 38.5 49.4; 40.9 50.2; 42.0 49.9; 42.9 49.7; 43.8 47.4", "path_RPBE_strain_percent_and_stress_GPa": "0.0 0.0; 1.4 1.62; 3.5 4.08; 7.0 8.31; 10.5 12.9; 14.0 17.7; 17.5 22.5; 21.0 27.4; 24.5 32.3; 28.0 36.9; 31.5 41.1; 35.0 44.4; 38.5 46.7; 40.2 47.4; 42.0 47.1; 45.5 44.9", "at_the_highest_stress_r2SCAN": {"space_group": "C2/m (12)", "stresses_xx_yy_zz_yz_xz_xy_GPa_tension_positive": [0.06, -0.05, 0.08, 0.0, 51.7, 0.0], "bonds_in_the_cell_with_their_lengths_unstrained_and_here_ang": ["4 Zr–N: 2.29 to 2.44", "2 Zr–N: 2.29 to 2.24"], "structure": {"cell_ang": [[2.922, -1.732, 1.578], [2.922, 1.732, 1.578], [1.362, 0.0, 3.157]], "atoms_ang": ["Zr 0.000 0.000 0.000", "N 3.603 0.000 3.157"]}}, "run_times": ["r²SCAN relaxation of the crystal, in VASP (2 atoms): 193 s on 16 vCPUs (AMD EPYC).", "r²SCAN relaxations along the path, in VASP, 2 runs (2 atoms): 1,220 to 1,627 s each on 16 vCPUs (Intel Xeon).", "r²SCAN single point at the peak, and a trial of moments, in VASP (2 atoms): 386 s on 16 vCPUs (Intel Xeon).", "r²SCAN phonons and stiffness of the unstrained crystal, in VASP (32 atoms): 1,596 s on 32 vCPUs (AMD EPYC).", "r²SCAN phonons and stiffness of the strained crystal, in VASP, 3 runs (32 atoms): 3,471 to 6,310 s each on 32 vCPUs (AMD EPYC).", "PBEsol relaxation of the crystal, in VASP (2 atoms): 30 s on 16 vCPUs (AMD EPYC).", "PBEsol relaxations along the path, in VASP (2 atoms): 1,296 s on 16 vCPUs (Intel Xeon).", "RPBE relaxation of the crystal, in VASP (2 atoms): 33 s on 16 vCPUs (AMD EPYC).", "RPBE relaxations along the path, in VASP (2 atoms): 1,268 s on 16 vCPUs (AMD EPYC)."]}